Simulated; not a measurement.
{"material": "Cmcm CrB(111) on Cmcm KCuO₂(010)", "family": "metals on semiconductors and insulators", "design": {"substrate": "KCuO2", "film": "CrB", "fit": 1}, "method": "One abrupt interface between two stoichiometric slabs in vacuum, at 0 K, with the film strained to the substrate. Indices are on the axes of each space group's standard setting. Each crystal was relaxed beforehand in r²SCAN+rVV10 in VASP. The learned potential PET-MAD ranked its faces and endings, and with D3 chose the arrangement, and but for magnetic metals and some other magnets set the film's thinning and inner displacements and each slab's far face, which DFT holds as they are. r²SCAN+rVV10 in our DFT code (PAW, 480 eV, dipole correction) relaxed up to 6 Å on each side of the interface, and the same atoms of each slab alone, for up to three pairs of endings. The values are those of the pair with the highest work of separation less the cost of its two cuts, which is the potential's less what the bare slabs gain in DFT. Band edges are those of the unstrained bulk crystals in HSE06, plus any spin–orbit shift from r²SCAN in VASP, lined up by the atoms' potentials in each slab's middle, and followed to the interface along any field there.", "check_against_measurements": {"summary": "The barriers were compared with published measurements on 249 pairs, whatever face was measured and with a pair's two barriers related by its measured gap, and were 0.45 eV off for electrons and 0.53 for holes (root mean square), with the largest misses on wide gaps. Their differences between two substrates under one metal beat predicting none, though for electrons only narrowly without the gaps of over 5 eV, but those between two metals on one substrate didn't: they were 0.44 eV off against 0.38, though 70% of those measured at 0.2 eV or more had the right sign. The works were compared with those of 62 pairs, mostly from liquid drops on ceramics or glass and then raised by 28% (the median by which the solid metals' calculated surface energies exceed their liquids' measured surface tensions), and were 0.76 J/m² too high on average, most of all on nitrides, SiC and diamond, and their differences were worse than predicting none (1.04 against 0.54 J/m²). The dipole is unchecked. Where two metals' barriers were calculated to differ by 0.65 eV or more, the measured difference was typically a third of that, so a ranking of metals is the calculation's, and may not hold in real contacts. The 25 electron barriers that were calculated at 0.6 eV or less, with 1.5 eV or more for holes, were 0.5 eV too low on average. About a fifth of the library was added after this comparison: most of its magnets, ordered alloys and semimetals, every crystal of over 24 atoms, and those with Pr, Nd or a noble gas. Eleven electron barriers with those metals, seven of them Cr's, were then 0.77 eV off, or 0.43 without Cr on BN, which was 2.2 eV too low. Three more were stopped unfinished.", "properties": {"electron barrier": {"bar": "missed, with an error in a change of substrate of 0.63 eV, against a bar of 0.40 and 1.31 for predicting no change", "least_change_taken_as_resolved": "0.65 eV"}, "hole barrier": {"bar": "missed, with an error in a change of substrate of 0.80 eV, against a bar of 0.40 and 1.71 for predicting no change", "least_change_taken_as_resolved": "0.8 eV"}}, "failed": {"a barrier's change between two metals on one substrate": "an error of 0.44 eV, against a bar of 0.40 and 0.38 for predicting no change", "work of separation": "an error in a change of 1.04 J/m², against a bar of 0.45 and 0.54 for predicting no change"}}, "known_limit": "Against measurements of liquid metals on crystals with a gap, this method's works of separation did worse than predicting no change. They are those of ideal, clean faces, and can be many times the measured ones, above all on diamond, SiC and nitrides. Our DFT code often warns that a k-mesh, which is shifted off Γ, lacks the crystal's symmetry. For 107 bulk crystals with that warning, the HSE06 gaps were within 0.1 eV of VASP's. Its effect on the slabs is untested.", "warnings": ["Nothing tests how far the two crystals would react in time, or whether this interface could be grown. Other faces, endings or oxygen contents can give very different values."], "substrate": {"formula": "KCuO2", "space_group": "Cmcm", "lattice_lengths_A": [4.301, 11.591, 5.406], "face": "(010)", "cells_in_the_ending": 1, "outer_planes_before_relaxing": "K, O₂ at 1.1 Å, Cu₂ at 2.3 Å", "on_the_relaxed_bare_face": "each element's outermost atom lies at a depth of 0.0 Å for K, 0.9 Å for O and 2.1 Å for Cu", "hse06_gap_eV": 2.94, "r2scan_rvv10_gap_without_spin_orbit_coupling_eV": 1.23, "spin_orbit_coupling_included": true, "bare_ionisation_energy_eV": 4.3, "bare_electron_affinity_eV": 1.36}, "film": {"formula": "CrB", "space_group": "Cmcm", "lattice_lengths_A": [2.905, 7.79, 2.899], "face": "(111)", "cells_in_the_ending": 1, "outer_planes_before_relaxing": "CrB, CrB at 0.7 Å, CrB at 2.1 Å, CrB at 2.6 Å", "on_the_relaxed_bare_face": "each element's outermost atom lies at a depth of 0.0 Å for B and 0.3 Å for Cr", "note": "The lattice lengths are the unstrained crystal's, and the bare levels the strained film's.", "bare_work_function_eV": 5.13}, "fit": "4 cells of CrB(111) on 3 of KCuO₂(010), with [1-10] along [100], in 69.8 Å² and 192 atoms; the film is strained by +3.5% and +1.9% in the plane and −0.8% along its normal", "values": {"electron_barrier_eV": 1.66, "hole_barrier_eV": 1.28, "work_of_separation_J_per_m2": 0.29, "shortest_distance_across_A": 3.19, "interface_dipole_eV": 2.11}, "standard_errors": {}, "definitions": {"electron_barrier_eV": "The substrate's conduction edge less the Fermi level.", "hole_barrier_eV": "The Fermi level less the substrate's valence edge.", "work_of_separation_J_per_m2": "The energy to part the interface into two relaxed slabs, with the film still strained.", "shortest_distance_across_A": "The shortest distance between an atom of the substrate and one of the film.", "interface_dipole_eV": "How far joining raises the film's levels against the substrate's, from where a common vacuum level puts them."}, "search": ["the learned potential PET-MAD, with D3's dispersion, relaxed 32 placings, and has a work of separation of 0.41 J/m² for this one", "KCuO₂ ends, before relaxing and in one cell of its face, in K, O₂ at 1.1 Å, Cu₂ at 2.3 Å", "CrB ends, before relaxing and in one cell of its face, in CrB, CrB at 0.7 Å, CrB at 2.1 Å, CrB at 2.6 Å"], "other_endings": [], "bonding": "shortest distance across 3.19 Å (B–K, the film's atom first); contacts within 1.17 times their covalent radii and 0.7 Å of both atoms' shortest: B–K 2.9 per nm² at 3.19–3.30 Å, Cr–K 7.2 per nm² at 3.67–3.97 Å", "structure": {"cell_A": [[4.301, 0.0, 0.0], [0.0, 16.219, 0.0], [0.0, 0.0, 50.4]], "symbols": "K O O Cu Cu O O K K O O Cu Cu O O K K O O Cu Cu O O K K O O Cu Cu O O K K O O Cu Cu O O K K O O Cu Cu O O K K O O Cu Cu O O K K O O Cu Cu O O K K O O Cu Cu O O K K O O Cu Cu O O K K O O Cu Cu O O K K O O Cu Cu O O K B Cr Cr B B Cr Cr B B Cr Cr B B Cr Cr B B Cr Cr B B Cr Cr B B Cr Cr B B Cr Cr B B Cr Cr B B Cr Cr B B Cr Cr B B Cr Cr B B Cr Cr B B Cr Cr B B Cr Cr B B Cr Cr B B Cr Cr B B Cr Cr B B Cr Cr B B Cr Cr B B Cr Cr B B Cr Cr B B Cr Cr B B Cr Cr B", "substrate_atoms": 96, "positions_from_the_learned_potential_A": [[2.16, 1.35, 7.59], [0.0, 2.68, 8.51], [0.01, 0.03, 8.51], [0.0, 4.06, 9.69], [0.0, 1.35, 9.76], [4.3, 2.73, 10.94], [0.0, 5.38, 10.94], [2.16, 4.05, 12.03], [0.0, 1.35, 13.19], [2.15, 2.68, 14.28], [2.15, 0.03, 14.28], [2.15, 4.05, 15.48], [2.15, 1.35, 15.54], [2.15, 2.73, 16.73], [2.15, 5.38, 16.73], [0.0, 4.05, 17.82], [2.15, 1.35, 18.99], [0.0, 2.68, 20.08], [0.0, 0.03, 20.08], [4.3, 4.05, 21.27], [0.0, 1.35, 21.33], [0.0, 2.73, 22.52], [0.0, 5.38, 22.52], [2.15, 4.05, 23.62], [0.03, 1.35, 24.79], [2.17, 2.67, 25.84], [2.16, 0.02, 25.85], [2.22, 4.05, 27.02], [2.21, 1.35, 27.09], [2.28, 2.73, 28.25], [2.24, 5.37, 28.26], [0.11, 4.07, 29.35], [2.16, 6.76, 7.59], [0.0, 8.08, 8.51], [0.01, 5.43, 8.51], [0.0, 9.46, 9.69], [0.0, 6.76, 9.76], [4.3, 8.14, 10.94], [0.0, 10.78, 10.94], [2.16, 9.46, 12.03], [0.0, 6.76, 13.19], [2.15, 8.08, 14.28], [2.15, 5.43, 14.28], [2.15, 9.46, 15.48], [2.15, 6.76, 15.54], [2.15, 8.14, 16.73], [2.15, 10.79, 16.73], [0.0, 9.46, 17.82], [2.15, 6.76, 18.99], [0.0, 8.08, 20.08], [0.0, 5.43, 20.08], [4.3, 9.46, 21.27], [0.0, 6.76, 21.33], [0.0, 8.14, 22.52], [0.0, 10.79, 22.52], [2.15, 9.46, 23.62], [0.0, 6.77, 24.8], [2.13, 8.08, 25.86], [2.16, 5.44, 25.84], [2.13, 9.46, 27.04], [2.16, 6.76, 27.1], [2.14, 8.13, 28.28], [2.14, 10.78, 28.28], [4.28, 9.47, 29.47], [2.16, 12.16, 7.59], [0.0, 13.49, 8.51], [0.01, 10.84, 8.51], [0.0, 14.87, 9.69], [0.0, 12.16, 9.76], [4.3, 13.54, 10.94], [0.0, 16.19, 10.94], [2.16, 14.87, 12.03], [0.0, 12.16, 13.19], [2.15, 13.49, 14.28], [2.15, 10.84, 14.28], [2.15, 14.87, 15.48], [2.15, 12.16, 15.54], [2.15, 13.54, 16.73], [2.15, 16.19, 16.73], [0.0, 14.87, 17.82], [2.15, 12.16, 18.99], [0.0, 13.49, 20.08], [0.0, 10.84, 20.08], [4.3, 14.87, 21.27], [0.0, 12.16, 21.33], [0.0, 13.54, 22.52], [0.0, 16.19, 22.52], [2.15, 14.87, 23.62], [4.3, 12.16, 24.8], [2.15, 13.48, 25.86], [2.13, 10.84, 25.86], [2.2, 14.86, 27.03], [2.16, 12.16, 27.11], [2.24, 13.54, 28.27], [2.24, 16.19, 28.26], [0.07, 14.9, 29.38], [2.4, 11.24, 42.81], [2.42, 13.36, 42.49], [0.18, 11.72, 42.24], [0.32, 13.94, 42.35], [1.18, 13.11, 40.89], [2.37, 11.22, 40.67], [3.39, 13.65, 40.4], [0.26, 11.77, 40.18], [1.21, 10.94, 38.93], [1.29, 13.12, 38.77], [3.41, 11.48, 38.39], [3.48, 13.67, 38.22], [0.15, 12.84, 36.98], [1.29, 10.97, 36.82], [2.34, 13.39, 36.43], [3.49, 11.51, 36.27], [0.15, 10.69, 35.02], [0.24, 12.86, 34.8], [2.34, 11.24, 34.52], [2.45, 13.4, 34.31], [3.31, 12.57, 32.84], [0.23, 10.74, 32.96], [1.21, 13.15, 32.71], [2.31, 11.21, 32.37], [1.33, 15.3, 42.81], [1.34, 1.2, 42.49], [3.41, 15.78, 42.24], [3.55, 1.77, 42.35], [0.11, 0.95, 40.89], [1.29, 15.27, 40.67], [2.31, 1.48, 40.4], [3.48, 15.82, 40.18], [0.14, 15.0, 38.93], [0.21, 0.96, 38.77], [2.33, 15.54, 38.39], [2.4, 1.5, 38.22], [3.38, 0.68, 36.98], [0.22, 15.03, 36.82], [1.27, 1.22, 36.43], [2.41, 15.57, 36.27], [3.37, 14.74, 35.02], [3.47, 0.7, 34.8], [1.27, 15.29, 34.52], [1.37, 1.24, 34.31], [2.23, 0.41, 32.85], [3.46, 14.8, 32.96], [0.14, 0.98, 32.71], [1.23, 15.28, 32.38], [0.25, 3.13, 42.81], [0.27, 5.25, 42.49], [2.33, 3.61, 42.24], [2.47, 5.83, 42.35], [3.33, 5.0, 40.89], [0.22, 3.11, 40.67], [1.24, 5.54, 40.4], [2.41, 3.66, 40.18], [3.36, 2.83, 38.93], [3.44, 5.01, 38.77], [1.26, 3.37, 38.39], [1.33, 5.56, 38.22], [2.3, 4.73, 36.98], [3.44, 2.86, 36.82], [0.19, 5.28, 36.43], [1.34, 3.41, 36.27], [2.3, 2.58, 35.02], [2.39, 4.76, 34.81], [0.19, 3.13, 34.52], [0.3, 5.29, 34.31], [1.16, 4.47, 32.85], [2.37, 2.63, 32.97], [3.36, 5.05, 32.72], [0.15, 3.11, 32.37], [3.48, 7.19, 42.81], [3.5, 9.31, 42.49], [1.26, 7.67, 42.24], [1.4, 9.88, 42.35], [2.26, 9.06, 40.89], [3.44, 7.16, 40.67], [0.16, 9.59, 40.4], [1.33, 7.72, 40.18], [2.29, 6.89, 38.93], [2.36, 9.07, 38.77], [0.18, 7.43, 38.39], [0.25, 9.61, 38.22], [1.23, 8.78, 36.98], [2.37, 6.92, 36.82], [3.42, 9.33, 36.43], [0.26, 7.46, 36.27], [1.22, 6.63, 35.02], [1.31, 8.81, 34.81], [3.41, 7.19, 34.52], [3.52, 9.35, 34.31], [0.09, 8.53, 32.84], [1.31, 6.69, 32.96], [2.29, 9.1, 32.71], [3.39, 7.17, 32.37]], "relaxed_positions_A": [[2.16, 1.35, 7.59], [0.0, 2.68, 8.51], [0.01, 0.03, 8.51], [0.0, 4.06, 9.69], [0.0, 1.35, 9.76], [4.3, 2.73, 10.94], [0.0, 5.38, 10.94], [2.16, 4.05, 12.03], [0.0, 1.35, 13.19], [2.15, 2.68, 14.28], [2.15, 0.03, 14.28], [2.15, 4.05, 15.48], [2.15, 1.35, 15.54], [2.15, 2.73, 16.73], [2.15, 5.38, 16.73], [0.0, 4.05, 17.82], [2.15, 1.35, 18.99], [0.0, 2.68, 20.08], [0.0, 0.03, 20.08], [4.3, 4.05, 21.27], [0.0, 1.35, 21.33], [0.0, 2.73, 22.52], [0.0, 5.38, 22.52], [2.15, 4.05, 23.62], [0.02, 1.35, 24.78], [2.19, 2.68, 25.87], [2.16, 0.03, 25.87], [2.22, 4.06, 27.05], [2.19, 1.35, 27.12], [2.24, 2.73, 28.29], [2.24, 5.37, 28.3], [0.1, 4.06, 29.34], [2.16, 6.76, 7.59], [0.0, 8.08, 8.51], [0.01, 5.43, 8.51], [0.0, 9.46, 9.69], [0.0, 6.76, 9.76], [4.3, 8.14, 10.94], [0.0, 10.78, 10.94], [2.16, 9.46, 12.03], [0.0, 6.76, 13.19], [2.15, 8.08, 14.28], [2.15, 5.43, 14.28], [2.15, 9.46, 15.48], [2.15, 6.76, 15.54], [2.15, 8.14, 16.73], [2.15, 10.79, 16.73], [0.0, 9.46, 17.82], [2.15, 6.76, 18.99], [0.0, 8.08, 20.08], [0.0, 5.43, 20.08], [4.3, 9.46, 21.27], [0.0, 6.76, 21.33], [0.0, 8.14, 22.52], [0.0, 10.79, 22.52], [2.15, 9.46, 23.62], [0.01, 6.76, 24.79], [2.15, 8.08, 25.89], [2.18, 5.44, 25.88], [2.16, 9.46, 27.07], [2.18, 6.76, 27.14], [2.17, 8.14, 28.31], [2.16, 10.78, 28.31], [4.31, 9.46, 29.41], [2.16, 12.16, 7.59], [0.0, 13.49, 8.51], [0.01, 10.84, 8.51], [0.0, 14.87, 9.69], [0.0, 12.16, 9.76], [4.3, 13.54, 10.94], [0.0, 16.19, 10.94], [2.16, 14.87, 12.03], [0.0, 12.16, 13.19], [2.15, 13.49, 14.28], [2.15, 10.84, 14.28], [2.15, 14.87, 15.48], [2.15, 12.16, 15.54], [2.15, 13.54, 16.73], [2.15, 16.19, 16.73], [0.0, 14.87, 17.82], [2.15, 12.16, 18.99], [0.0, 13.49, 20.08], [0.0, 10.84, 20.08], [4.3, 14.87, 21.27], [0.0, 12.16, 21.33], [0.0, 13.54, 22.52], [0.0, 16.19, 22.52], [2.15, 14.87, 23.62], [4.3, 12.16, 24.79], [2.15, 13.48, 25.88], [2.14, 10.84, 25.89], [2.16, 14.87, 27.05], [2.15, 12.16, 27.13], [2.15, 13.55, 28.3], [2.17, 16.19, 28.29], [-0.0, 14.87, 29.35], [2.4, 11.25, 42.81], [2.42, 13.37, 42.5], [0.18, 11.73, 42.25], [0.32, 13.94, 42.36], [1.18, 13.12, 40.89], [2.37, 11.22, 40.68], [3.39, 13.65, 40.41], [0.26, 11.78, 40.19], [1.21, 10.95, 38.94], [1.29, 13.13, 38.77], [3.41, 11.49, 38.39], [3.48, 13.67, 38.23], [0.15, 12.85, 36.99], [1.29, 10.98, 36.82], [2.36, 13.38, 36.42], [3.49, 11.51, 36.27], [0.16, 10.69, 35.01], [0.24, 12.86, 34.79], [2.34, 11.25, 34.52], [2.45, 13.4, 34.29], [3.32, 12.58, 32.81], [0.21, 10.75, 32.95], [1.21, 13.14, 32.71], [2.32, 11.22, 32.37], [1.33, 15.3, 42.81], [1.35, 1.2, 42.5], [3.41, 15.78, 42.25], [3.55, 1.78, 42.36], [0.11, 0.95, 40.89], [1.29, 15.28, 40.68], [2.31, 1.49, 40.41], [3.48, 15.83, 40.19], [0.14, 15.0, 38.94], [0.21, 0.96, 38.77], [2.33, 15.54, 38.39], [2.4, 1.51, 38.23], [3.38, 0.68, 36.99], [0.22, 15.03, 36.82], [1.29, 1.22, 36.42], [2.42, 15.57, 36.27], [3.38, 14.74, 35.01], [3.46, 0.7, 34.79], [1.26, 15.3, 34.52], [1.37, 1.24, 34.29], [2.24, 0.42, 32.81], [3.43, 14.8, 32.95], [0.13, 0.98, 32.71], [1.24, 15.28, 32.38], [0.25, 3.14, 42.81], [0.27, 5.26, 42.5], [2.33, 3.62, 42.25], [2.47, 5.83, 42.36], [3.33, 5.01, 40.89], [0.22, 3.11, 40.68], [1.24, 5.54, 40.41], [2.41, 3.67, 40.19], [3.36, 2.84, 38.94], [3.44, 5.02, 38.77], [1.26, 3.38, 38.39], [1.33, 5.56, 38.23], [2.3, 4.74, 36.99], [3.45, 2.87, 36.82], [0.21, 5.28, 36.42], [1.34, 3.4, 36.27], [2.31, 2.58, 35.01], [2.38, 4.75, 34.8], [0.19, 3.14, 34.52], [0.3, 5.3, 34.29], [1.16, 4.48, 32.81], [2.35, 2.63, 32.94], [3.35, 5.04, 32.72], [0.15, 3.11, 32.39], [3.48, 7.19, 42.81], [3.5, 9.31, 42.5], [1.26, 7.67, 42.25], [1.4, 9.89, 42.36], [2.26, 9.06, 40.89], [3.44, 7.17, 40.68], [0.16, 9.6, 40.41], [1.33, 7.72, 40.19], [2.29, 6.89, 38.94], [2.36, 9.07, 38.77], [0.18, 7.43, 38.39], [0.25, 9.62, 38.23], [1.23, 8.79, 36.99], [2.37, 6.92, 36.82], [3.44, 9.33, 36.42], [0.27, 7.46, 36.26], [1.23, 6.63, 35.01], [1.31, 8.81, 34.79], [3.41, 7.2, 34.52], [3.53, 9.35, 34.29], [0.09, 8.53, 32.81], [1.28, 6.69, 32.94], [2.28, 9.09, 32.71], [3.38, 7.17, 32.37]], "largest_force_eV_per_A": 0.016}, "run_times": ["structure search with the learned potential PET-MAD and D3 (192 atoms): 414 s on 16 vCPUs (AMD EPYC).", "r²SCAN+rVV10 potentials and edges of a bulk crystal in our DFT code (8 atoms): 5 s on 16 vCPUs (AMD EPYC).", "HSE06 band edges of a bulk crystal in our DFT code (8 atoms): 12 s on 16 vCPUs (AMD EPYC).", "r²SCAN+rVV10 relaxation of a slab in our DFT code, 3 runs (96 to 192 atoms): 66 to 556 s each on 16 vCPUs (AMD EPYC, Intel Xeon).", "r²SCAN+rVV10 single point of a slab in our DFT code, 3 runs (96 to 192 atoms): 67 to 572 s each on 16 vCPUs (AMD EPYC, Intel Xeon)."]}